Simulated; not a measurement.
{"formula": "Mg2InSi", "space_group": "P2_1/m", "property": "Bader charges", "method": {"name": "r²SCAN, with Bader's analysis of the density", "program": "our DFT code", "known_error": "In our tests on over 100 crystals, our DFT code's and VASP's mean charges of an element differed by 0.01 e in the median, and by about 0.3 e at most, in perchlorates, where our DFT code's match a calculation with all the electrons."}, "notes": ["A Bader charge is not an oxidation state: in a salt it's usually smaller, and in an alloy it also counts how the atoms share the space.", "Our own script averages the atoms' charges, and gives any maximum of the density on a bond between two like atoms of a non-metal or metalloid to those atoms.", "Electrons between the atoms, as in an electride, count as an atom's unless the density has a maximum there."], "caution": "The crystal's structure or ground state is in some doubt; see the notes after the results.", "structure": {"cell": {"a": 5.856, "b": 4.085, "c": 7.211, "beta": 102.79}, "sites": [["Mg", "2e", 0.1034, 0.25, 0.3832], ["Mg", "2e", 0.7518, 0.25, 0.9304], ["In", "2e", 0.5726, 0.25, 0.3343], ["Si", "2e", 0.183, 0.25, 0.7973]], "relaxed_in": "r²SCAN", "starting_structure": "a guess, made by putting other elements into a known structure and scaling its cell"}, "values": {"mean_charges_e": {"Mg": 1.53, "In": -0.8, "Si": -2.25}, "mean_basin_volumes_Å3": {"Mg": 7.3, "In": 32.3, "Si": 37.3}}, "ground_state": {"method": "r²SCAN", "program": "our DFT code", "energy_above_hull_meV_per_atom": 133, "magnetic_order": "none"}, "notes_on_the_results": {"notes": ["The remaining notes are on the crystal's structure and ground state.", "The crystal's relaxation moved far from the starting structure."]}, "run_times": {"this_property": ["Our DFT code, r²SCAN single point with Bader charges (8 atoms, 504 k-points): 10 s on 16 vCPUs (AMD EPYC)."]}}